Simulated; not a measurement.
{"formula": "Lu2Ir2O7", "space_group": "Fd-3m", "property": "Bader charges", "method": {"name": "r²SCAN, with Bader's analysis of the density", "program": "our DFT code", "known_error": "In our tests on over 100 crystals, our DFT code's and VASP's mean charges of an element differed by 0.01 e in the median, and by about 0.3 e at most, in perchlorates, where our DFT code's match a calculation with all the electrons."}, "notes": ["Sites are numbered by element in the order of the structure's list, and are given only where an element's atoms differ by 0.05 e or more.", "A Bader charge is not an oxidation state: in a salt it's usually smaller, and in an alloy it also counts how the atoms share the space.", "Our own script averages the atoms' charges, and gives any maximum of the density on a bond between two like atoms of a non-metal or metalloid to those atoms.", "Electrons between the atoms, as in an electride, count as an atom's unless the density has a maximum there.", "The values leave out spin–orbit coupling.", "The remaining notes are on the crystal's structure and ground state.", "Without a U, r²SCAN can turn an insulating oxide or halide with moments into a metal.", "The magnetic orders were compared without spin–orbit coupling, which is strong on Ir, and can change which is lowest.", "r²SCAN can give a metal moments that are too large, or that the real one lacks, and can choose the wrong order."], "caution": "The crystal's structure or ground state is in some doubt; see the notes after the results.", "values": {"mean_charges_e": {"Lu": 2.25, "Ir": 1.81, "O": -1.16}, "charges_of_unlike_sites_e": {"O1": -1.43, "O2": -1.11}, "mean_basin_volumes_Å3": {"Lu": 11.6, "Ir": 12.6, "O": 11.3}}, "structure": {"origin_choice": 2, "cell": {"a": 10.066}, "sites": [["Lu", "16c", 0, 0, 0], ["Ir", "16d", 0.5, 0.5, 0.5], ["O", "8a", 0.125, 0.125, 0.125], ["O", "48f", 0.4102, 0.125, 0.125]], "relaxed_in": "r²SCAN", "starting_structure": "a guess, made by putting other elements into another crystal's structure, and relaxing or resizing it with learned potentials"}, "ground_state": {"method": "r²SCAN", "program": "our DFT code", "energy_above_hull_meV_per_atom": 2, "magnetic_order": "ferromagnetic", "kind_of_order_is_decided_in_this_method": false}, "notes_on_the_results": {"notes": ["The remaining notes are on the crystal's structure and ground state.", "The magnetic order is undecided, since the lowest states are too close to rank with confidence.", "The Ir ions lie on a symmetry axis and, by a rough count from the net moment, may have their d level partly filled, and no run started from a Jahn–Teller distortion that alternates from ion to ion. So r²SCAN could have missed a gap that needs such a distortion, or an order of the orbitals or charges.", "Spin–orbit coupling takes the ground state's density of states at the Fermi level from 0.24 to 0.35 per eV per atom.", "Spin–orbit coupling takes the ground state's largest spin moment from 0.49 to 0.34 μB."]}, "run_times": {"this_property": ["Our DFT code, r²SCAN single point with Bader charges (22 atoms, 8×8×8 k-mesh, spin-polarised): 33 s on 16 vCPUs (AMD EPYC)."]}}